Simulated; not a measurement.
{"formula": "Pt5In2S6", "space_group": "P2_1/c", "property": "orbital make-up of the electronic states", "method": {"name": "r²SCAN, with Löwdin's projections of the states", "program": "our DFT code", "known_error": "In our tests on 61 crystals, our DFT code and VASP agreed within 0.05 eV on a centre and 1 point on a share nine times in ten, but another choice of orbitals often changes a share by 10 to 60% of itself, and typically moves a centre by 0.1 eV, or by 0.3 for an early metal's d and 0.7 for a metal's p."}, "notes": ["Our DFT code projects the states on free atoms' orbitals, made orthogonal by Löwdin's method, and our own script averages over energy, so counts and shares are approximate.", "A shell's centre is the mean energy of the middle 80% of its filled states, over all its element's atoms, and its marks are the means around their 10% and 90% points. Its count includes its share of the bonds, so a formally empty shell has one too.", "Energies are from the valence-band top, and states are counted down to −12 eV, or −17 for In 5s, In 5p and S 3p. A shell may have gaps between its marks, so its centre is a mean and needn't be a level. Weight in a distant band can pull a mark far out, and the centre too.", "The shares of the highest filled and the lowest empty state are means over any states that are degenerate with them. Those within 0.3 eV can differ, since a flatter band nearby can outweigh that state.", "The rest of the states lies in shells that aren't named, such as most elements' outer s, or in no orbital, as between the atoms. Most metals' empty p shells aren't projected on, so their neighbours' counts and shares take in part of that weight.", "These states are calculated without spin–orbit coupling, which would split In 5p and Pt 5d."], "caution": "The crystal's structure or ground state is in some doubt; see the notes after the results.", "values": {"filled_shells": {"Pt 5d": {"electrons_per_atom": 8.6, "centre_eV": -3.77, "lower_mark_eV": -6.7, "upper_mark_eV": -1.9}, "In 5s": {"electrons_per_atom": 1.7, "centre_eV": -4.04, "lower_mark_eV": -7.0, "upper_mark_eV": -0.7}, "In 5p": {"electrons_per_atom": 1.2, "centre_eV": null, "lower_mark_eV": null, "upper_mark_eV": -1.3}, "S 3p": {"electrons_per_atom": 4.4, "centre_eV": -4.8, "lower_mark_eV": -7.6, "upper_mark_eV": -1.6}}, "shares_within_0.3_eV_of_the_valence_band_top_percent": {"In 5s": 38, "Pt 5d": 28, "S 3p": 17, "In 5p": 10, "the rest": 7}, "shares_within_0.3_eV_of_the_conduction_band_bottom_percent": {"Pt 5d": 33, "In 5p": 25, "S 3p": 24, "In 5s": 3, "the rest": 16}, "shares_of_the_highest_filled_state_percent": {"In 5s": 44, "Pt 5d": 29, "S 3p": 17, "In 5p": 4, "the rest": 5}, "shares_of_the_lowest_empty_state_percent": {"In 5p": 43, "Pt 5d": 21, "S 3p": 17, "In 5s": 2, "the rest": 18}}, "structure": {"cell": {"a": 6.904, "b": 6.987, "c": 12.383, "beta": 115.91}, "sites": [["Pt", "2a", 0, 0, 0], ["Pt", "4e", -0.0012, 0.0852, 0.2676], ["Pt", "4e", 0.5005, 0.1759, 0.7416], ["In", "4e", 0.3211, 0.6791, 0.9402], ["S", "4e", 0.1642, 0.1466, 0.8881], ["S", "4e", 0.2552, 0.0766, 0.1896], ["S", "4e", 0.2556, 0.5733, 0.1578]], "relaxed_in": "r²SCAN", "starting_structure": "a guess, made by putting other elements into another crystal's structure, and relaxing or resizing it with learned potentials"}, "ground_state": {"method": "r²SCAN", "program": "our DFT code", "energy_above_hull_meV_per_atom": 93, "magnetic_order": "none"}, "notes_on_the_results": {"notes": ["Part of In 5p lies far down, among the s bands, which pull its lower mark down to −11.5 eV, and can pull its centre too, which comes out at −4.19 eV, so neither is given as a value.", "The remaining notes are on the crystal's structure and ground state.", "In r²SCAN, a gap as narrow as this crystal's is often half the real one, or less."]}, "run_times": {"this_property": ["Our DFT code, r²SCAN single point with density of states (26 atoms, 75 k-points, 320-point k-mesh for the density of states): 43 s on 16 vCPUs (AMD EPYC)."]}}